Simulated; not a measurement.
{"reaction": "HfI4 + Si2H6 → HfHI3 + SiH3SiH2I", "what": "Exchange of ligands in the gas: I on Hf changes places with H on the Si of Si2H6.", "about": "One reaction of two uncharged molecules in the gas. The first is a precursor for atomic layer or chemical vapour deposition, a fragment of one or the product of its earlier exchanges, and the other a co-reactant, etchant, by-product or radical that it may meet. Such reactions run where doses overlap, and are only analogues of those on a surface. The reaction was listed by rule, so the same pair may react faster in another way, and its molecules may never have been made. Each is taken as a monomer, though some, such as BH3 and many of Al's, dimerise. Formulas show which atoms are joined, and no multiple bonds.", "method": {"program": "PySCF 2.15.1, in Gaussian basis sets with density fitting. Elements beyond Kr have scalar-relativistic core potentials, and lighter ones no relativity.", "search": "The learned potential OrbMol-v2 searched each molecule's shapes, conformers and spins. It sought the path from random guesses with the bonds half made, and by drawing the free molecules together, and followed each saddle down on both sides. Isomers of one complex are taken to interconvert freely.", "structures": "The lowest few forms of each molecule and the lowest path's saddles were relaxed in ωB97X-D3(BJ), in def2-TZVP with def2-SVP on C and H. So were that path's intermediates, and the reactants' complex and the deepest one where the potential binds them by over 34 kJ/mol, in one whole spin. That functional also gave the harmonic vibrations (by finite differences), the dipoles, the Mayer bond orders and the Hirshfeld charges, whose free atoms are spherical, spin-restricted Hartree–Fock ones.", "energies": "Single points on those structures in def2-TZVPD, with no counterpoise correction. ωB97M-V is the main method, and each molecule has the spin that is lowest in it. Open shells are unrestricted, and so is a singlet saddle, pair's complex or molecule with a partly filled d shell, where ωB97X-D3(BJ) finds that lower. Those states were tested for stability only in that functional, from which the others start. The d⁰ molecules of Cr, Ru and Os were tested too, unless a doubt says otherwise, but are taken as open shells only where all four functionals prefer that by 8 kJ/mol or more, since exact exchange favours it. Other singlet molecules are restricted and untested. r²SCAN has no exact exchange, and usually puts barriers too low. Spin–orbit coupling is left out, but for the levels of free O, OH and halogen atoms, which are from separate first-order PBE0 runs in our DFT code.", "CCSD(T)": "On restricted Hartree–Fock orbitals with a frozen core, in def2-TZVPP, plus MP2's change on going to def2-QZVPP. It isn't extrapolated to a complete basis. Transition metals' outer s and p shells, and the d shells of Ga to Br and In to I, are correlated in these valence bases with no counterpoise correction, which overbinds their saddles and complexes (by up to 26 kJ/mol, or 39%, in a few tests in MP2).", "thermal_terms": "Ideal gases at 1 bar, of rigid rotors with unscaled harmonic vibrations, each in one conformer. The entropy of modes under about 100 cm⁻¹ is damped by Grimme's formula. All the methods share these terms.", "rates": "Transition-state theory from the free reactants over each saddle, with Eckart's tunnelling. That is in series with their meeting, as hard spheres 5 Å across, and with the products' parting, by detailed balance with such a meeting (or for a single product, with its falling apart at kT/h). They're forward rates, in the limit of high pressure, with any complex in a steady state. An error of 10 kJ/mol changes one eightfold at 300 °C. The shared entropies' error can be tenfold too, and isn't in the spread."}, "known_errors": ["Against measurements on small molecules, ωB97M-V missed three of our five marks. Its reaction enthalpies are off by 7 kJ/mol on average (8%) in 27 cases with no transition metal, which passed, and by 20 (24%) in 14 with one, which missed. Its 16 rates of abstraction are off threefold on average, which passed. Its 12 other rates are off twentyfold, and their changes between like cases by 106%, which missed. The worst are its only two of transition metals: Ti(NMe2)4 with NH3 is ten million times too slow, for no known reason, and Fe(CO)4 with H2, which changes spin, 20,000 times too fast. Its 20 activation energies are off by 7 kJ/mol (42%), which missed. In that order CCSD(T), which lacks that Ti case, is off by 6%, 16%, elevenfold, eightfold and 21%. Four more cases have no calculated rate. Nearly all the rates are of silanes and germanes, and none is of Mo, W, Ru, Rh or Ir, nor of an exchange between centres, a silylation, an addition to an oxo or a transfer of O.", "In 47 random cases with a rate, most of them small, a separate search from other random starts gave one over ten times higher in 1 (2%), by 300,000 times, and over ten times lower in 2.", "DFT refines only the potential's lowest saddle for a stage, unless that fails. "], "molecules": {"HfI4": {"spin": "singlet", "reacting_bonds": ["Hf–I 2.64 Å, order 1.26"], "charges_e": ["Hf +0.39"], "dipole_D": 0.0, "symmetry_number": 12}, "Si2H6": {"spin": "singlet", "reacting_bonds": ["Si–H 1.49 Å, order 0.95"], "charges_e": ["Si +0.20"], "dipole_D": 0.0, "symmetry_number": 6}, "HfHI3": {"spin": "singlet", "reacting_bonds": ["Hf–H 1.82 Å, order 0.99"], "charges_e": ["Hf +0.46"], "dipole_D": 0.49, "symmetry_number": 3}, "SiH3SiH2I": {"spin": "singlet", "reacting_bonds": ["Si–I 2.43 Å, order 1.12"], "charges_e": ["Si +0.19"], "dipole_D": 1.35, "symmetry_number": 1}}, "reaction_enthalpy_at_298_K_kJ_mol": {"ωB97M-V": 105.0, "PW6B95-D3(BJ)": 114.6, "PBE0-D3(BJ)": 110.8, "r²SCAN-D4": 113.5, "CCSD(T)": 116.9, "range": "11.9 kJ/mol, 11% of their mean size", "signs": "agree"}, "of_which_zero_point_kJ_mol": -1.8, "reaction_entropy_at_298_K_J_mol_K": 37.5, "ωB97M-V_reaction_free_energy_at_1_bar_kJ_mol": {"100 °C": 90.6, "200 °C": 86.2, "300 °C": 81.7, "400 °C": 77.0}, "paths": [{"whole_spin": "singlet", "tries": 192, "path": "The lowest found. A lower one may exist.", "stages": [{"saddle_between": "the reactants' complex and the products' complex, by descents in DFT", "imaginary_mode_cm-1": "100i", "enthalpy_over_the_free_reactants_at_298_K_kJ_mol": {"ωB97M-V": 95.4, "PW6B95-D3(BJ)": 77.3, "PBE0-D3(BJ)": 78.3, "r²SCAN-D4": 95.5, "CCSD(T)": 93.4, "range": "18.2 kJ/mol, 21% of their mean size", "signs": "agree"}, "of_which_zero_point_kJ_mol": 6.5, "entropy_at_298_K_J_mol_K": -159.4, "parting": ["Hf–I 2.84 Å, order 0.66", "Si–H 1.65 Å, order 0.45"], "forming": ["Hf–H 1.96 Å, order 0.41", "Si–I 2.69 Å, order 0.69"], "other_bonds_between_the_two": ["Hf–Si 2.80 Å, order 0.35", "Hf–H 2.23 Å, order 0.20"], "charge_on_the_first_reactants_atoms_e": -0.04, "structure_Å": "Hf 0.00 0.00 0.00; I -1.44 -1.29 1.85; I -1.78 0.46 -1.91; I 0.68 2.28 1.20; I 2.24 -0.07 -1.76; Si 1.91 -4.03 0.77; H 0.52 -4.31 1.19; H 2.88 -4.47 1.81; H 2.21 -4.74 -0.50; Si 2.16 -1.75 0.34; H 3.62 -1.46 0.45; H 1.60 -0.76 1.35; H 0.64 -1.83 -0.29"}], "lowest_complexes_found": [{"what": "the products' complex", "enthalpy_over_the_free_reactants_at_298_K_kJ_mol": {"ωB97M-V": 72.4, "PW6B95-D3(BJ)": 56.4, "PBE0-D3(BJ)": 59.7, "r²SCAN-D4": 79.3, "range": "22.9 kJ/mol, 34% of their mean size", "signs": "agree"}, "entropy_at_298_K_J_mol_K": -159.6, "parting": ["Hf–I 4.85 Å, order 0.03", "Si–H 2.23 Å, order 0.13"], "forming": ["Hf–H 1.87 Å, order 0.78", "Si–I 2.43 Å, order 1.15"], "other_bonds_between_the_two": ["Hf–Si 2.90 Å, order 0.31", "Hf–H 2.18 Å, order 0.20", "Hf–Si 2.98 Å, order 0.24", "Hf–H 2.22 Å, order 0.18"], "charge_on_the_first_reactants_atoms_e": -0.05}]}], "rates": {"°C": [100, 200, 300, 400], "log10_rate_constant_cm3_per_molecule_and_s": {"ωB97M-V": [-28.2, -25.3, -23.4, -22.0], "PW6B95-D3(BJ)": [-25.7, -23.3, -21.7, -20.6], "PBE0-D3(BJ)": [-25.8, -23.4, -21.8, -20.7], "r²SCAN-D4": [-28.2, -25.3, -23.4, -22.0], "CCSD(T)": [-27.9, -25.1, -23.2, -21.9], "range": [2.5, 2.0, 1.7, 1.4]}, "ωB97M-V_log10_chance_per_collision": [-18.7, -15.8, -13.9, -12.6], "ωB97M-V_limited_at_300_°C_by": "a saddle", "ωB97M-V_tunnelling_factor_at_the_highest_saddle": [1.0, 1.0, 1.0, 1.0]}, "run_times": ["search over shapes, conformers and spins, with the learned potential OrbMol-v2, 4 runs (5 to 8 atoms): 11 to 16 s each on 4 vCPUs (AMD EPYC, Intel Xeon).", "ωB97X-D3(BJ) relaxations and vibrations, and single points in four functionals, in PySCF, 2 runs (5 atoms): 145 to 308 s each on 8 vCPUs (AMD EPYC).", "ωB97X-D3(BJ) relaxations and vibrations, and single points in four functionals, in PySCF, 2 runs (8 atoms): 60 to 202 s each on 4 vCPUs (AMD EPYC).", "search for a reaction's path, with the learned potential OrbMol-v2, 2 runs (13 atoms): 190 to 367 s each on 16 vCPUs (AMD EPYC).", "ωB97X-D3(BJ) saddle search and vibrations, and single points in four functionals, in PySCF (13 atoms): 4,441 s on 16 vCPUs (AMD EPYC).", "ωB97X-D3(BJ) relaxation of a complex, its vibrations, and single points in four functionals, in PySCF (13 atoms): 1,650 s on 16 vCPUs (AMD EPYC).", "CCSD(T) in a triple-zeta basis, and MP2 in that and a quadruple-zeta one, in PySCF (13 atoms): 11,874 s on 32 vCPUs (AMD EPYC).", "CCSD(T) in a triple-zeta basis, and MP2 in that and a quadruple-zeta one, in PySCF, 2 runs (5 atoms): 740 to 1,367 s each on 16 vCPUs (AMD EPYC).", "CCSD(T) in a triple-zeta basis, and MP2 in that and a quadruple-zeta one, in PySCF (8 atoms): 59 s on 4 vCPUs (AMD EPYC).", "CCSD(T) in a triple-zeta basis, and MP2 in that and a quadruple-zeta one, in PySCF (8 atoms): 237 s on 8 vCPUs (AMD EPYC)."]}